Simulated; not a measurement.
{"property": "energy of slip along a plane", "host": "GaAs", "host_structure": "wurtzite", "slip": "slip by [0 0 0 1] on (1 0 -1 0)", "series": ["The slip by [0 0 0 1] on (1 0 -1 0) in wurtzite crystals", "Slip in wurtzite GaAs"], "definition": "It's the generalised stacking-fault energy: the excess over the perfect crystal, for each unit of area, as the crystal above a plane slips on that below. Its highest value is the unstable fault energy, and isn't a dislocation's Peierls barrier. On the straight path the atoms and the cell relax only along the normal. Its second half mirrors its first. No atom relaxes along the vector, and the plane keeps its smallest cell, so a lower route may exist. Where the plane has unlike gaps between its layers of atoms, the curve is for one of them, which the structure shows.", "method": "r²SCAN, with plane waves and PAW, in a leaning periodic cell of 24 atoms with no vacuum, and one slip plane in its 21 Å. The learned potential PET-MAD mapped 187 shifts, up to 2.3 Å to either side of the straight path. It found no route over 4% lower, and r²SCAN's top fell by under 2% when it was shaken and freed sideways. The plane waves faded out smoothly about a cutoff of 390 eV, with Gaussian smearing of 0.05 eV, and energies are taken to zero width. It was relaxed on 7×4×1 k-points, and its energy is on 12×7×1. The DFT code's search for lower electronic states ran on each final structure, and included magnetic ones. HSE06, PBEsol and LDA repeated the highest points as single points on r²SCAN's structures, at 300, 300 and 300 eV. The structures were scaled by 0.998 for PBEsol and 0.989 for LDA, which brings the pure host to that functional's own volume. HSE06 took the coarser mesh, and its energies add r²SCAN's change from that to the finer one. There is no spin–orbit coupling, and no vibration or temperature. Neighbours are listed out to 2.99 Å, or to 1.22 times the nearest one's distance if that is more.", "known_errors": "The energy of slip hasn't been checked against measurements. Cells half as long again moved six curves' tops by 0.3% on average. A search on a wider grid, with about four times the points, found no lower unbroken path for any of 20 curves drawn at random.", "doubts": ["Some of these results are doubtful; see the notes after them."], "geometry_r2SCAN": {"vector_in_the_printed_cells_ang": [0.0, -6.589, 0.0], "its_length_ang": 6.589, "gap_between_the_atomic_planes_ang": 2.306}, "straight_path": {"highest_energy_mJ_per_m2": {"r2SCAN": 1477, "HSE06": 1547, "PBEsol": 1298, "LDA": 1346}, "agreement": "The methods agree on the sign. They span 249, or 18% of their mean size.", "its_share_of_the_vector": 0.25, "steepest_slope_r2SCAN_GPa": 12.79, "curve_r2SCAN": {"share_of_the_vector": [0.062, 0.125, 0.188, 0.25, 0.312, 0.375, 0.438, 0.5], "energy_mJ_per_m2": [143, 547, 1064, 1477, 1296, 995, 807, 745], "restoring_stress_GPa": [6.89, 12.12, 12.1, 6.72, -8.44, -6.01, -3.06, 0.0], "expansion_along_the_normal_ang": [-0.01, 0.01, 0.11, 0.1, -0.01, 0.05, 0.09, 0.1], "gap_on_the_mesh_eV": [1.43, 0.9, 0.28, 0.0, 0.11, 0.38, 0.57, 0.66], "shortest_distance_across_the_plane_ang": ["Ga–As 2.41", "Ga–As 2.42", "Ga–As 2.49", "Ga–As 2.63", "Ga–Ga 2.53", "Ga–Ga 2.47", "Ga–Ga 2.44", "Ga–Ga 2.44"]}, "at_the_highest_point_r2SCAN": {"on_the_coarser_mesh_mJ_per_m2": 1472, "nearest_inequivalent_atoms": [{"element": "As", "height_ang": -2.27, "neighbours_ang": "2 Ga at 2.425, 1 Ga at 2.466, 1 Ga at 2.482", "bader_charge_e": -0.72}, {"element": "As", "height_ang": -1.28, "neighbours_ang": "2 Ga at 2.430, 1 Ga at 2.466", "bader_charge_e": -0.67}, {"element": "Ga", "height_ang": -1.17, "neighbours_ang": "2 As at 2.425, 1 As at 2.466, 1 As at 2.633, 1 Ga at 2.951", "bader_charge_e": 0.68}, {"element": "Ga", "height_ang": 1.28, "neighbours_ang": "2 As at 2.412, 1 As at 2.464, 1 Ga at 2.951", "bader_charge_e": 0.6}, {"element": "As", "height_ang": 1.33, "neighbours_ang": "2 Ga at 2.413, 1 Ga at 2.464, 1 Ga at 2.633", "bader_charge_e": -0.71}, {"element": "As", "height_ang": 2.34, "neighbours_ang": "2 Ga at 2.412, 2 Ga at 2.466", "bader_charge_e": -0.72}], "cell_ang": [[3.994, 0.0, 0.0], [0.0, 6.589, 0.0], [0.0, -1.647, 20.86]], "atoms_ang": ["Ga 0.000 -0.010 1.079", "As 0.000 4.115 1.120", "Ga 1.997 3.284 2.278", "As 1.997 0.821 2.217", "Ga 1.997 -0.010 4.525", "As 1.997 4.115 4.595", "Ga 0.000 3.284 5.748", "As 0.000 0.821 5.655", "Ga 0.000 -0.010 7.969", "As 0.000 4.115 8.087", "Ga 1.997 3.284 9.183", "As 1.997 0.821 9.077", "Ga 1.997 4.931 11.632", "As 1.997 2.468 11.687", "Ga 0.000 1.637 12.756", "As 0.000 -0.826 12.699", "Ga 0.000 4.931 15.023", "As 0.000 2.468 15.060", "Ga 1.997 1.637 16.209", "As 1.997 -0.826 16.170", "Ga 1.997 4.931 18.484", "As 1.997 2.468 18.515", "Ga 0.000 1.637 19.671", "As 0.000 -0.826 19.628"]}}, "perfect_crystal_r2SCAN": {"space_group": "P6_3mc (186)", "unstrained_cell_to_which_the_indices_refer": {"a_ang": 3.994, "b_ang": 3.994, "c_ang": 6.589, "alpha": 90.0, "beta": 90.0, "gamma": 120.0}, "bulk_modulus_at_fixed_shape_and_sites_GPa": 72, "unstrained_gap_eV": 0.96, "atoms": [{"element": "Ga", "neighbours_ang": "3 As at 2.451, 1 As at 2.463", "bader_charge_e": 0.78}, {"element": "As", "neighbours_ang": "3 Ga at 2.451, 1 Ga at 2.463", "bader_charge_e": -0.78}]}, "notes_on_the_results": {"doubts": ["The straight path has a cusp or a jump between two of its points, so its true top may lie between them."]}, "run_times": ["r²SCAN relaxation of the perfect crystal, in the DFT code (4 atoms): 16 s on 8 vCPUs (AMD EPYC).", "a search of paths of slip on the learned potential PET-MAD (16 atoms): 42 s on 16 vCPUs (AMD EPYC).", "r²SCAN single points of the perfect crystal, in the DFT code (24 atoms): 161 s on 8 vCPUs (Intel Xeon).", "r²SCAN relaxations and single points along a slip, in the DFT code, 2 runs (24 atoms): 157 to 736 s each on 16 vCPUs (AMD EPYC, AMD EPYC 9755).", "HSE06 single points on r²SCAN's structures, in the DFT code (24 atoms): 212 s on 16 vCPUs (Intel Xeon).", "PBEsol search for the perfect crystal's volume, in the DFT code (4 atoms): 12 s on 8 vCPUs (Intel Xeon).", "PBEsol single points on r²SCAN's structures, in the DFT code (24 atoms): 50 s on 16 vCPUs (Intel Xeon).", "LDA search for the perfect crystal's volume, in the DFT code (4 atoms): 10 s on 8 vCPUs (Intel Xeon).", "LDA single points on r²SCAN's structures, in the DFT code (24 atoms): 50 s on 16 vCPUs (AMD EPYC)."]}